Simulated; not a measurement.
{"series": "Adsorption of the compounds MH4 on fluorinated wurtzite ZnO(10-10), with 11.9 F per nm²", "what_changes": "the central atom M", "about": "These values are gathered from the members' own records, and the series may have further members that aren't given here. A pair of members is compared in the methods that have both. The methods disagree on it if two put it in opposite orders, each by more than any stated margin, and it's otherwise too close to tell if one is within that margin. Signs are counted likewise. A percentage is null where the mean size is within the margin. Agreement between methods doesn't show that they're right.", "quantities": [{"quantity": "adsorption energy, in eV", "methods_and_checks": ["Plane-wave PAW DFT, with one adsorbate in a periodic slab's cell. A learned potential proposed the poses, r²SCAN+rVV10 relaxed the best, and the other functionals took its lowest structure, which they relaxed again on metals and left as it was elsewhere, so another form may be lower in them. Each value is for the lowest structure found in which the adsorbate stays whole, counted from the clean slab and the free adsorbate, and is negative for binding. A member that reacted in every start, or in effect in its lowest structure, is missing. Reactions weren't searched for and no barrier was calculated, so a member with no remark on a lower product may be only metastable too. Members can also differ in their cell, as each one's coverage shows, and unlike surfaces in their slab's thickness and in how fully they're ended."], "members": [{"member": "CH4", "note": "0.7 per nm²; no bond to the surface; counted from a metastable form of the clean slab; its class is unchecked against measurements", "r²SCAN+rVV10": -0.22, "rev-vdW-DF2": -0.14, "RPBE-D3": -0.19, "HSE06-D3": -0.19, "ωB97M-V": -0.2}, {"member": "SiH4", "note": "0.7 per nm²; H partly bonded to the surface's Zn at 2.08 Å; counted from a metastable form of the clean slab; its class is unchecked against measurements", "r²SCAN+rVV10": -0.37, "rev-vdW-DF2": -0.24, "RPBE-D3": -0.26, "HSE06-D3": -0.34, "ωB97M-V": -0.33}, {"member": "GeH4", "note": "0.7 per nm²; H partly bonded to the surface's Zn at 2.04 Å; counted from a metastable form of the clean slab; its class is unchecked against measurements", "r²SCAN+rVV10": -0.38, "rev-vdW-DF2": -0.24, "RPBE-D3": -0.29, "HSE06-D3": -0.35, "ωB97M-V": -0.33}], "agreement": {"margin": 0.05, "all methods": {"on_each_member's_sign": {"agree": 3, "disagree": 0}, "on_each_pair's_order": {"agree": 2, "disagree": 0, "too_close_to_tell": 1}}, "rev-vdW-DF2 against r²SCAN+rVV10": {"on_each_member's_sign": {"agree": 3, "disagree": 0}, "on_each_pair's_order": {"agree": 2, "disagree": 0, "too_close_to_tell": 1}, "mean_difference": 0.117, "mean_absolute_difference_as_percent_of_the_mean_size": 36.1, "mean_absolute_difference_in_changes_between_members_as_percent_of_their_mean_size": 37.5}, "RPBE-D3 against r²SCAN+rVV10": {"on_each_member's_sign": {"agree": 3, "disagree": 0}, "on_each_pair's_order": {"agree": 2, "disagree": 0, "too_close_to_tell": 1}, "mean_difference": 0.0767, "mean_absolute_difference_as_percent_of_the_mean_size": 23.7, "mean_absolute_difference_in_changes_between_members_as_percent_of_their_mean_size": 50.0}, "HSE06-D3 against r²SCAN+rVV10": {"on_each_member's_sign": {"agree": 3, "disagree": 0}, "on_each_pair's_order": {"agree": 2, "disagree": 0, "too_close_to_tell": 1}, "mean_difference": 0.03, "mean_absolute_difference_as_percent_of_the_mean_size": 9.3, "mean_absolute_difference_in_changes_between_members_as_percent_of_their_mean_size": 0.0}, "ωB97M-V against r²SCAN+rVV10": {"on_each_member's_sign": {"agree": 3, "disagree": 0}, "on_each_pair's_order": {"agree": 2, "disagree": 0, "too_close_to_tell": 1}, "mean_difference": 0.0367, "mean_absolute_difference_as_percent_of_the_mean_size": 11.3, "mean_absolute_difference_in_changes_between_members_as_percent_of_their_mean_size": 18.8}}}]}